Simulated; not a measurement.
{"formula": "Ru3AlGe2", "space_group": "Cmmm", "property": "Bader charges", "method": {"name": "r²SCAN, with Bader's analysis of the density", "program": "our DFT code", "known_error": "In our tests on over 100 crystals, our DFT code's and VASP's mean charges of an element differed by 0.01 e in the median, and by about 0.3 e at most, in perchlorates, where our DFT code's match a calculation with all the electrons."}, "notes": ["Sites are numbered by element in the order of the structure's list, and are given only where an element's atoms differ by 0.05 e or more.", "A Bader charge is not an oxidation state: in a salt it's usually smaller, and in an alloy it also counts how the atoms share the space.", "Our own script averages the atoms' charges, and gives any maximum of the density on a bond between two like atoms of a non-metal or metalloid to those atoms.", "Electrons between the atoms, as in an electride, count as an atom's unless the density has a maximum there."], "caution": "The crystal's structure or ground state is in some doubt; see the notes after the results.", "structure": {"cell": {"a": 4.212, "b": 12.751, "c": 2.995}, "sites": [["Ru", "2a", 0, 0, 0], ["Ru", "4i", 0, 0.3301, 0], ["Al", "2c", 0.5, 0, 0.5], ["Ge", "4j", 0, 0.1619, 0.5]], "relaxed_in": "r²SCAN", "starting_structure": "a guess, made by putting other elements into another crystal's structure, and relaxing or resizing it with learned potentials"}, "values": {"mean_charges_e": {"Ru": -0.92, "Al": 2.08, "Ge": 0.35}, "charges_of_unlike_sites_e": {"Ru1": -1.27, "Ru2": -0.75}, "mean_basin_volumes_Å3": {"Ru": 17.1, "Al": 5.0, "Ge": 12.0}}, "ground_state": {"method": "r²SCAN", "program": "our DFT code", "energy_above_hull_meV_per_atom": 9, "magnetic_order": "none"}, "notes_on_the_results": {"notes": ["The remaining notes are on the crystal's structure and ground state.", "Learned potentials relaxed some other structures of this formula and put them higher, and DFT didn't calculate them, so one may still be lower."]}, "run_times": {"this_property": ["Our DFT code, r²SCAN single point with Bader charges (6 atoms, 1,080 k-points): 31 s on 4 vCPUs (Intel Xeon)."]}}